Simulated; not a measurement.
{"formula": "Ca2InSi", "space_group": "P2_1/m", "property": "Bader charges", "method": {"name": "r²SCAN, with Bader's analysis of the density", "program": "our DFT code", "known_error": "In our tests on over 100 crystals, our DFT code's and VASP's mean charges of an element differed by 0.01 e in the median, and by about 0.3 e at most, in perchlorates, where our DFT code's match a calculation with all the electrons."}, "notes": ["A Bader charge is not an oxidation state: in a salt it's usually smaller, and in an alloy it also counts how the atoms share the space.", "Our own script averages the atoms' charges, and gives any maximum of the density on a bond between two like atoms of a non-metal or metalloid to those atoms.", "Electrons between the atoms, as in an electride, count as an atom's unless the density has a maximum there."], "structure": {"cell": {"a": 6.112, "b": 4.271, "c": 8.841, "beta": 107.46}, "sites": [["Ca", "2e", 0.1915, 0.25, 0.4199], ["Ca", "2e", 0.7254, 0.25, 0.9387], ["In", "2e", 0.6302, 0.25, 0.2859], ["Si", "2e", 0.1477, 0.25, 0.7871]], "relaxed_in": "r²SCAN", "starting_structure": "a guess, made by putting other elements into a known structure and scaling its cell"}, "values": {"mean_charges_e": {"Ca": 1.37, "In": -1.08, "Si": -1.65}, "mean_basin_volumes_Å3": {"Ca": 15.9, "In": 39.8, "Si": 38.4}}, "ground_state": {"method": "r²SCAN", "program": "our DFT code", "energy_above_hull_meV_per_atom": 54, "magnetic_order": "none"}, "notes_on_the_results": {"notes": ["The remaining notes are on the crystal's structure and ground state.", "Another structure of this formula, one built by analogy with a form of Ca₂GaSi, in space group Amm2, lies 11 meV per atom below the crystal."]}, "run_times": {"this_property": ["Our DFT code, r²SCAN single point with Bader charges (8 atoms, 384 k-points): 10 s on 16 vCPUs (AMD EPYC)."]}}